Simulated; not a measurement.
{"property": "nucleation of a metal on a surface: a small cluster, flat against heaped", "metal": "Pt", "atoms": 4, "substrate": "bare ZrN(100)", "series": ["Pt clusters on bare ZrN(100), by the number of atoms", "Clusters of 4 atoms on bare ZrN(100), by the metal", "Clusters of 4 Pt atoms, by the substrate"], "slab": "The slab was cut from the bulk crystal, with 4 atomic layers. The lowest 2 are held at the bulk's places. Its cell has 104 atoms. ", "method": "Plane-wave PAW DFT, with a dipole correction, a 3×3 k-mesh and 0.15 eV of Gaussian smearing, from which the energies are extrapolated to none. r²SCAN+rVV10 (cutoff 570 eV) chose the structures. RPBE (510 eV) and PBEsol (510 eV) relaxed those again wherever they give a value, with no wider search. All are on r²SCAN+rVV10's lattice. In the DFT code each final energy had a search for lower electronic states with collinear spins, which doesn't try every magnetic order. There is no spin–orbit, zero-point or thermal term, and no vibrations were calculated. The free atom is in each method's lowest state, which needn't be the real atom's.", "search": "The learned potentials PET-MAD-S v1.6.0 and PET-OMat-S v1.0.0 (with D3) and a third one relaxed 450 random, grown and altered starts, and any that split or came within 4.3 Å of its periodic image was dropped. r²SCAN+rVV10 at 450 eV on a 2×2 k-mesh shifted off Γ began to relax 19 of their low structures, and went on with 4, of which 2 had the full settings. A potential also chose some of the relaxations' steps, but every structure here ends on DFT's own forces (at most 0.06 eV/Å, or 0.08 in the other relaxed methods).", "definitions": "A cluster is heaped if an atom sits on top of others, or stands over 1.2 Å above one and clearly further from the slab, so an upright one counts. Any other is called flat, and can be tilted, puckered or even three-dimensional. Either may be a saddle. One under which a bond of the slab has parted counts apart, as reacted. Reactions, alloying and defects weren't searched for. But for their difference, the energies are of the lower of flat and heaped, and a positive binding is a gain.", "known_errors": "This method missed our own marks against measurements. In r²SCAN+rVV10, dimers' binding on metals had a median error of 47% (0.09 eV; always guessing the measured median gives 34%), too strong in 6 of 14, with the right sign in 10 of 11 changes over 0.1 eV. Lone atoms' binding, nearly all on metals, had a median error of 26% (0.53 eV; always guessing the measured median gives 15%), too strong in 21 of 26, with the right sign in 48 of 62 changes over 0.1 eV. Whether the flat cluster of six is the lower gave the observed wetting in 50 of 59 pairs, and wrongly said 'wets' in 9 and 'does not wet' in 0, while guessing that metals alone are wetted gets 50. No nitride, silica or passivated face was among these. A search of twice the effort from another seed, on 25 random pairs of this sort, ended over 0.1 eV lower for 8 of 129 structures and as much higher for 1 (by at most 1.2 eV, or 11% of that one's binding against free atoms). It found 6 forms that the first hadn't, and missed 3. With a denser mesh (and a metal one layer thicker) or a wider sheet, the binding per atom of 12 clusters of four against free atoms moved by at most 0.09 eV (2%). Heaped less flat moved by at most 0.11 eV (10% of its mean size), but for one case whose new search missed the lowest heap, by 2.0 eV.", "doubts": ["Some of these results are doubtful; see the notes after them."], "energies_eV": {"heaped less flat, for the whole cluster (positive if flat is lower)": {"r²SCAN+rVV10": 0.59, "RPBE": 0.77, "PBEsol": -0.36}, "binding per atom, against lone adatoms": {"r²SCAN+rVV10": 0.4, "RPBE": 0.28, "PBEsol": 0.57}, "binding of the last atom, against a lone adatom": {"r²SCAN+rVV10": 0.64, "RPBE": 0.45, "PBEsol": 0.8}, "energy per atom over the bulk metal": {"r²SCAN+rVV10": 0.41, "RPBE": 0.18, "PBEsol": 0.65}, "binding per atom, against free atoms": {"r²SCAN+rVV10": 5.7, "RPBE": 4.65, "PBEsol": 5.76}, "binding against two clusters, of 2 and 2 atoms": {"r²SCAN+rVV10": 1.1, "RPBE": 1.01, "PBEsol": 1.66}}, "agreement_on_the_sign": {"heaped less flat, for the whole cluster (positive if flat is lower)": "the methods disagree", "binding per atom, against lone adatoms": "all 3 methods agree"}, "structures_in_r²SCAN+rVV10": {"surface_cell_ang": [[11.67, 0.0], [0.0, 11.67]], "flat": {"shape": "planar", "raised_atoms": 0, "distances_between_neighbours_ang": [2.56, 2.59, 2.6], "each_atom's_nearest_in_the_slab_ang": ["Zr 2.60, Zr 2.76, N 2.90", "Zr 2.68, Zr 2.70, N 2.84", "Zr 2.68, Zr 2.68, N 3.06", "Zr 2.62, Zr 2.70, N 2.87"], "heights_over_the_clean_slab's_highest_atom_but_H_ang": [2.22, 2.28, 2.35, 2.28], "largest_move_of_a_slab_atom_but_H_ang": 0.37, "bader_charge_e": -2.98, "atoms'_Hirshfeld_moments_muB": [0.0, 0.0, 0.0, 0.0], "moment_of_the_cell_muB": 0.0, "work_function_eV": 3.94, "binding_within_the_cluster_lifted_off_and_frozen_eV": 7.98, "binding_of_that_frozen_cluster_to_the_slab_eV": 14.83, "distance_to_its_periodic_image_ang": 6.2, "atoms_from_its_middle_ang": ["Pt 3.02 2.09 -0.06", "Pt 1.46 0.02 0.00", "Pt -0.98 -0.77 0.07", "Pt -3.50 -1.34 0.00"], "nearest_slab_atoms_ang": ["Zr 4.37 1.48 -2.20", "Zr -4.57 -0.33 -2.18", "Zr -0.12 0.53 -2.11", "Zr -1.93 -2.08 -2.06", "Zr 2.51 -1.19 -2.17", "Zr 1.72 3.21 -2.22", "N 2.10 1.00 -2.58", "N -4.20 -2.65 -2.46", "N 3.97 3.78 -2.42", "N 0.35 -1.76 -2.51", "N -2.38 0.19 -2.50"]}, "heaped": {"shape": "three-dimensional", "raised_atoms": 1, "distances_between_neighbours_ang": [2.51, 2.56, 2.57, 2.86, 2.86], "each_atom's_nearest_in_the_slab_ang": ["N 2.10", "N 2.01", "Zr 3.51", "N 2.10"], "heights_over_the_clean_slab's_highest_atom_but_H_ang": [1.84, 1.74, 3.47, 1.84], "largest_move_of_a_slab_atom_but_H_ang": 0.26, "bader_charge_e": -2.08, "atoms'_Hirshfeld_moments_muB": [0.1, 0.0, 0.1, 0.1], "moment_of_the_cell_muB": 0.5, "work_function_eV": 3.82, "binding_within_the_cluster_lifted_off_and_frozen_eV": 9.97, "binding_of_that_frozen_cluster_to_the_slab_eV": 12.25, "distance_to_its_periodic_image_ang": 7.9, "atoms_from_its_middle_ang": ["Pt -0.19 -2.04 -0.38", "Pt 1.47 0.29 -0.48", "Pt -0.32 -0.06 1.25", "Pt -0.96 1.81 -0.38"], "nearest_slab_atoms_ang": ["N 1.74 0.35 -2.47", "N -1.07 2.16 -2.45", "N -0.15 -2.41 -2.45", "Zr -0.68 -0.14 -2.25", "Zr 1.23 2.63 -2.22", "Zr 2.15 -1.95 -2.22", "Zr -2.40 -2.83 -2.28", "Zr -3.31 1.69 -2.28", "Zr 3.93 0.79 -2.28", "Zr -1.50 4.37 -2.26", "Zr 0.31 -4.62 -2.27"]}}, "lone_adatom": {"binding_against_the_free_atom_eV": {"r²SCAN+rVV10": 5.31, "RPBE": 4.38, "PBEsol": 5.2}, "in_r²SCAN+rVV10": {"each_atom's_nearest_in_the_slab_ang": ["Zr 2.62, Zr 2.63, N 2.94, N 2.94"], "heights_over_the_clean_slab's_highest_atom_but_H_ang": [2.18], "largest_move_of_a_slab_atom_but_H_ang": 0.23, "bader_charge_e": -1.06, "atoms'_Hirshfeld_moments_muB": [0.0], "moment_of_the_cell_muB": 0.0, "work_function_eV": 2.98}}, "free_atom's_unpaired_electrons": {"r²SCAN+rVV10": 2.0, "RPBE": 2.0, "PBEsol": 2.0}, "bulk_metal_cohesive_energy_eV": {"r²SCAN+rVV10": 6.11, "RPBE": 4.83, "PBEsol": 6.41}, "clean_slab_in_r²SCAN+rVV10": {"work_function_eV": 2.29}, "other_runs": "Those of the lone adatom, the clean slab and the other references are in this pair's record of two atoms, and each smaller cluster's in its own.", "notes_on_the_results": {"doubts": ["The program questioned the state or energy of the heaped cluster of 3 in r²SCAN+rVV10 (density_in_vacuum), the heaped cluster of 3 in RPBE (density_in_vacuum), the heaped cluster in RPBE (density_in_vacuum) and the free atom in PBEsol (fractionally_occupied_shell)."]}, "run_times": ["relaxations with a learned potential, and not DFT, 5 runs (108 atoms): 1 to 10 s each on one shared H100.", "search for a cluster's structures on the learned potential PET-MAD-S v1.6.0 (108 atoms): 350 s on 8 vCPUs (AMD EPYC).", "search for a cluster's structures on the learned potential PET-OMat-S v1.0.0 (108 atoms): 281 s on 8 vCPUs (AMD EPYC).", "r²SCAN+rVV10 points of a first look at a cluster, in the DFT code, 8 runs (108 atoms): 168 to 299 s each on 8 vCPUs (AMD EPYC, AMD EPYC 9755, Intel Xeon).", "r²SCAN+rVV10 points of a first look at a cluster (first steps chosen on PET-OMat-S v1.0.0, corrected to them), in the DFT code, 5 runs (108 atoms): 163 to 274 s each on 8 vCPUs (AMD EPYC, AMD EPYC 9755, Intel Xeon).", "r²SCAN+rVV10 points of a first look at a cluster (first steps chosen on PET-MAD-S v1.6.0, corrected to them), in the DFT code, 6 runs (108 atoms): 190 to 409 s each on 8 vCPUs (AMD EPYC, AMD EPYC 9755, Intel Xeon).", "r²SCAN+rVV10 points that relax a cluster (first steps chosen on PET-OMat-S v1.0.0, corrected to them), in the DFT code (108 atoms): 222 s on 8 vCPUs (AMD EPYC).", "r²SCAN+rVV10 points that relax a cluster, with the search for lower states (first steps chosen on PET-MAD-S v1.6.0, corrected to them), in the DFT code, 2 runs (108 atoms): 2,465 to 3,183 s each on 32 vCPUs (AMD EPYC 9755).", "RPBE points that relax a cluster, with the search for lower states (first steps chosen on PET-MAD-S v1.6.0, corrected to them), in the DFT code, 2 runs (108 atoms): 452 to 1,211 s each on 32 vCPUs (AMD EPYC 9755, Intel Xeon).", "PBEsol points that relax a cluster, with the search for lower states (first steps chosen on PET-MAD-S v1.6.0, corrected to them), in the DFT code, 2 runs (108 atoms): 715 to 811 s each on 32 vCPUs (AMD EPYC 9755).", "r²SCAN+rVV10 single points of a cluster lifted off its slab, with the search for lower states, in the DFT code, 2 runs (4 atoms): 299 to 517 s each on 8 vCPUs (AMD EPYC 9755)."]}